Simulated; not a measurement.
{"step": "(CH3)2NNH2* → N(CH3)2* + NH2*", "face": "Rh(111)", "method": "r²SCAN+rVV10 single points in two plane-wave PAW programs, our DFT code and VASP 6.6.1 (at 600 eV, mostly on its GW or hard potentials, with real-space projectors and from a rough start in RPBE), on a saddle and the minima on its two sides, as rev-vdW-DF2 made them from a learned potential's path. They share the slab of 64 atoms, the k-mesh and the smearing. Both values are without spin, so that they can be compared. rev-vdW-DF2 found no moment at the saddle, though r²SCAN may have a lower, magnetic state. The minima needn't be the lowest states of the reactants and products, and a star marks what is adsorbed. This tests the programs, and says nothing of the functional's own error.", "bonded": {"before": "N to 1 Rh (×2)", "top": "N to 1 Rh (×2)", "after": "N to 2 Rh (×2)"}, "top_above_the_minimum_before_it_eV": {"our DFT code": 0.485, "VASP": 0.486, "difference": "0.001 eV, 0.2% of their mean size"}, "top_above_the_minimum_after_it_eV": {"our DFT code": 1.601, "VASP": 1.6, "difference": "0.001 eV, 0.1% of their mean size"}, "run_times": ["r²SCAN+rVV10 single point on a slab in our DFT code, with a search for lower electronic states, 3 runs (76 atoms): 137 to 194 s each on 16 vCPUs (AMD EPYC)."]}